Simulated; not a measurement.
{"series": "Adsorption of ZnEt2 on bixbyite Y₂O₃(111)", "what_changes": "how the surface is ended", "about": "These values are gathered from the members' own records, and the series may have further members that aren't given here. A pair of members is compared in the methods that have both. The methods disagree on it if two put it in opposite orders, each by more than any stated margin, and it's otherwise too close to tell if one is within that margin. Signs are counted likewise. A percentage is null where the mean size is within the margin. Agreement between methods doesn't show that they're right.", "quantities": [{"quantity": "adsorption energy, in eV", "methods_and_checks": ["Plane-wave PAW DFT, with one adsorbate in a periodic slab's cell. A learned potential proposed the poses, r²SCAN+rVV10 relaxed the best, and the other functionals took its lowest structure, which they relaxed again on metals and left as it was elsewhere, so another form may be lower in them. Each value is for the lowest structure found in which the adsorbate stays whole, counted from the clean slab and the free adsorbate, and is negative for binding. A member that reacted in every start, or in effect in its lowest structure, is missing. Reactions weren't searched for and no barrier was calculated, so a member with no remark on a lower product may be only metastable too. Members can also differ in their cell, as each one's coverage shows, and unlike surfaces in their slab's thickness and in how fully they're ended."], "members": [{"member": "bare bixbyite Y₂O₃(111)", "note": "0.5 per nm²; Zn bonded to the surface's O at 2.02 Å; its class is unchecked against measurements", "r²SCAN+rVV10": -1.9, "rev-vdW-DF2": -1.44, "RPBE-D3": -1.37, "HSE06-D3": -2.01, "ωB97M-V": -1.93}, {"member": "fluorinated bixbyite Y₂O₃(111), with 3.1 bridging F per nm²", "note": "0.5 per nm²; Zn bonded to the surface's O at 2.08 Å; its class is unchecked against measurements", "r²SCAN+rVV10": -1.38, "rev-vdW-DF2": -0.98, "RPBE-D3": -0.9, "HSE06-D3": -1.49, "ωB97M-V": -1.37}, {"member": "fluorinated bixbyite Y₂O₃(111), with 9.3 F per nm²", "note": "0.5 per nm²; Zn bonded to the surface's O at 2.06 Å; its class is unchecked against measurements", "r²SCAN+rVV10": -1.02, "rev-vdW-DF2": -0.65, "RPBE-D3": -0.55, "HSE06-D3": -1.07, "ωB97M-V": -1.0}, {"member": "hydroxylated bixbyite Y₂O₃(111), with 3.1 bridging OH per nm²", "note": "0.5 per nm²; Zn bonded to the surface's O at 2.03 Å; its class is unchecked against measurements", "r²SCAN+rVV10": -1.46, "rev-vdW-DF2": -1.04, "RPBE-D3": -1.03, "HSE06-D3": -1.58, "ωB97M-V": -1.44}], "agreement": {"margin": 0.05, "all methods": {"on_each_member's_sign": {"agree": 4, "disagree": 0}, "on_each_pair's_order": {"agree": 6, "disagree": 0}}, "rev-vdW-DF2 against r²SCAN+rVV10": {"on_each_member's_sign": {"agree": 4, "disagree": 0}, "on_each_pair's_order": {"agree": 6, "disagree": 0}, "mean_difference": 0.412, "mean_absolute_difference_as_percent_of_the_mean_size": 28.6, "mean_absolute_difference_in_changes_between_members_as_percent_of_their_mean_size": 10.7}, "RPBE-D3 against r²SCAN+rVV10": {"on_each_member's_sign": {"agree": 4, "disagree": 0}, "on_each_pair's_order": {"agree": 6, "disagree": 0}, "mean_difference": 0.477, "mean_absolute_difference_as_percent_of_the_mean_size": 33.2, "mean_absolute_difference_in_changes_between_members_as_percent_of_their_mean_size": 11.4}, "HSE06-D3 against r²SCAN+rVV10": {"on_each_member's_sign": {"agree": 4, "disagree": 0}, "on_each_pair's_order": {"agree": 6, "disagree": 0}, "mean_difference": -0.0975, "mean_absolute_difference_as_percent_of_the_mean_size": 6.8, "mean_absolute_difference_in_changes_between_members_as_percent_of_their_mean_size": 7.7}, "ωB97M-V against r²SCAN+rVV10": {"on_each_member's_sign": {"agree": 4, "disagree": 0}, "on_each_pair's_order": {"agree": 6, "disagree": 0}, "mean_difference": 0.005, "mean_absolute_difference_as_percent_of_the_mean_size": 1.4, "mean_absolute_difference_in_changes_between_members_as_percent_of_their_mean_size": 5.9}}}]}